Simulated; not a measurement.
{"series": "Adsorption of the hydrides of C, N, O and F on 4H-SiC(0001), with one H on each top Si atom", "what_changes": "the element", "about": "These values are gathered from the members' own records, and the series may have further members that aren't given here. A pair of members is compared in the methods that have both. The methods disagree on it if two put it in opposite orders, each by more than any stated margin, and it's otherwise too close to tell if one is within that margin. Signs are counted likewise. A percentage is null where the mean size is within the margin. Agreement between methods doesn't show that they're right.", "quantities": [{"quantity": "adsorption energy, in eV", "methods_and_checks": ["Plane-wave PAW DFT, with one adsorbate in a periodic slab's cell. A learned potential proposed the poses, r²SCAN+rVV10 relaxed the best, and the other functionals took its lowest structure, which they relaxed again on metals and left as it was elsewhere, so another form may be lower in them. Each value is for the lowest structure found in which the adsorbate stays whole, counted from the clean slab and the free adsorbate, and is negative for binding. A member that reacted in every start, or in effect in its lowest structure, is missing. Reactions weren't searched for and no barrier was calculated, so a member with no remark on a lower product may be only metastable too. Members can also differ in their cell, as each one's coverage shows, and unlike surfaces in their slab's thickness and in how fully they're ended."], "members": [{"member": "CH4", "note": "1.0 per nm²; no bond to the surface; its class is unchecked against measurements", "r²SCAN+rVV10": -0.09, "rev-vdW-DF2": -0.09, "RPBE-D3": -0.11, "HSE06-D3": -0.13, "ωB97M-V": -0.11}, {"member": "NH3", "note": "1.0 per nm²; no bond to the surface; its class is unchecked against measurements", "r²SCAN+rVV10": -0.1, "rev-vdW-DF2": -0.1, "RPBE-D3": -0.12, "HSE06-D3": -0.13, "ωB97M-V": -0.11}, {"member": "H2O", "note": "1.0 per nm²; no bond to the surface; its class is unchecked against measurements", "r²SCAN+rVV10": -0.1, "rev-vdW-DF2": -0.09, "RPBE-D3": -0.11, "HSE06-D3": -0.12, "ωB97M-V": -0.1}, {"member": "HF", "note": "1.0 per nm²; no bond to the surface; its class is unchecked against measurements", "r²SCAN+rVV10": -0.11, "rev-vdW-DF2": -0.1, "RPBE-D3": -0.11, "HSE06-D3": -0.12, "ωB97M-V": -0.09}], "agreement": {"margin": 0.05, "all methods": {"on_each_member's_sign": {"agree": 4, "disagree": 0}, "on_each_pair's_order": {"agree": 0, "disagree": 0, "too_close_to_tell": 6}}, "rev-vdW-DF2 against r²SCAN+rVV10": {"on_each_member's_sign": {"agree": 4, "disagree": 0}, "on_each_pair's_order": {"agree": 0, "disagree": 0, "too_close_to_tell": 6}, "mean_difference": 0.005, "mean_absolute_difference_as_percent_of_the_mean_size": 5.0, "mean_absolute_difference_in_changes_between_members_as_percent_of_their_mean_size": null}, "RPBE-D3 against r²SCAN+rVV10": {"on_each_member's_sign": {"agree": 4, "disagree": 0}, "on_each_pair's_order": {"agree": 0, "disagree": 0, "too_close_to_tell": 6}, "mean_difference": -0.0125, "mean_absolute_difference_as_percent_of_the_mean_size": 12.5, "mean_absolute_difference_in_changes_between_members_as_percent_of_their_mean_size": null}, "HSE06-D3 against r²SCAN+rVV10": {"on_each_member's_sign": {"agree": 4, "disagree": 0}, "on_each_pair's_order": {"agree": 0, "disagree": 0, "too_close_to_tell": 6}, "mean_difference": -0.025, "mean_absolute_difference_as_percent_of_the_mean_size": 25.0, "mean_absolute_difference_in_changes_between_members_as_percent_of_their_mean_size": null}, "ωB97M-V against r²SCAN+rVV10": {"on_each_member's_sign": {"agree": 4, "disagree": 0}, "on_each_pair's_order": {"agree": 0, "disagree": 0, "too_close_to_tell": 6}, "mean_difference": -0.0025, "mean_absolute_difference_as_percent_of_the_mean_size": 12.5, "mean_absolute_difference_in_changes_between_members_as_percent_of_their_mean_size": null}}}]}